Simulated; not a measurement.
{"formula": "Sc3Ru3Sn2Si", "space_group": "P-62m", "property": "plasma frequency and Fermi velocity", "method": {"name": "r²SCAN", "program": "The DFT code and BoltzTraP2 26.3.1", "known_error": "In our tests on 28 metals, its plasma frequencies missed the measured ones by 13% in the median and were mostly too high, most of all in the magnets Fe and FeSn, at 1.7 and 2.6 times the measured."}, "notes": ["BoltzTraP2 interpolated the bands from 294 irreducible k-points. The sums over the Fermi surface are at 300 K, without spin–orbit coupling. The plasma frequency is Drude's, unscreened. All electrons are taken to have one mean free path λ, which isn't calculated. Correlations that make electrons heavier are left out."], "caution": "Some of these results are doubtful; see the notes after them.", "values": {"plasma_frequency_eV": 2.82, "rms_fermi_velocity_1e5_m_per_s": 4.48, "resistivity_times_mean_free_path_1e-16_ohm_m2": 28.9, "lowest_plasma_frequency_eV": 0.54, "highest_plasma_frequency_eV": 4.82, "resistivity_times_mean_free_path_along_best_axis_1e-16_ohm_m2": 9.89, "resistivity_times_mean_free_path_along_worst_axis_1e-16_ohm_m2": 768}, "structure": {"cell": {"a": 7.264, "c": 3.446}, "sites": [["Sc", "3f", 0.3739, 0, 0], ["Ru", "3g", 0.7649, 0, 0.5], ["Sn", "2d", "1/3", "2/3", 0.5], ["Si", "1a", 0, 0, 0]], "relaxed_in": "r²SCAN", "starting_structure": "a guess, made by putting other elements into another crystal's structure, and relaxing or resizing it with learned potentials"}, "ground_state": {"method": "r²SCAN", "program": "dft", "energy_above_hull_meV_per_atom": 0, "magnetic_order": "none"}, "notes_on_the_results": {"notes": ["The plasma frequency is 0.54 eV in the ab plane and 4.82 along c, with a root mean square of 2.82. On their own k-mesh, these sums have 0.26 states per eV and atom at the Fermi level.", "The resistivity times λ is 768 × 10⁻¹⁶ Ω m² in the ab plane and 9.89 along c, with a harmonic mean of 28.9.", "Its free electrons move almost only along one direction. Such a metal often opens a gap by a Peierls distortion, which needs a larger cell or less symmetry than the relaxation allows."]}, "run_times": {"this_property": ["r²SCAN single point with band energies, 2 runs (9 atoms, 432 k-points): 20 s (bands at 64 k-points) and 35 s (bands at 120 k-points) on 4 vCPUs (AMD EPYC).", "r²SCAN single point with band energies, 3 runs (9 atoms, 432 k-points): from 13 s (bands at 294 k-points) to 19 s (bands at 320 k-points) on 16 vCPUs (AMD EPYC), summing to 51 s.", "BoltzTraP2, band interpolation and Boltzmann transport, 3 runs (9 atoms, 6 bands): from 3 s (64 irreducible k-points) to 4 s (294 irreducible k-points) on 4 vCPUs (AMD EPYC), summing to 10 s.", "Together these used 18 vCPU-minutes."]}}